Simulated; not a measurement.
{"material": "amorphous Si₅₁Al₃₄Y₁₅ oxide", "family": "silicate, aluminate and oxynitride glasses", "design": {"Al": 34, "Mg": 0, "Sr": 0, "La": 0, "Y": 15, "Sc": 0, "Ta": 0, "Ti": 0, "nitrogen": 0}, "nominal_atomic_percent": {"Si": 18.51, "Al": 12.34, "Y": 5.45, "O": 63.7}, "method": "One small cell of this glass, which a learned potential quenched from the melt. r²SCAN in the DFT code relaxed the atoms without spin, in a cell whose volume the potential had set, and HSE06 was run on the result. A gap lies between a cell's highest filled and lowest empty levels at Γ, so tail and defect states count. The formation energy is from the elements' crystals and O₂ and N₂ molecules, with no correction. The quench is many orders of magnitude faster than any real melt's, and the glass has no hydrogen or pores, so a deposited film may be denser or lighter. This composition may crystallise or unmix when it is really melted.", "check_against_measurements": "None of these values has been checked against measurements.", "atoms_in_the_cell": {"Al": 10, "O": 51, "Si": 15, "Y": 4}, "shows_crystalline_order": false, "formation_energy_ev_per_atom": -3.113, "r2scan_gap_ev": 4.935, "hse06_gap_ev": 6.054, "relaxation": {"converged": true, "steps": 6, "energy_change_ev": -0.1, "largest_force_left_ev_per_angstrom": 0.038}, "structure_from_the_learned_potential": {"cubic_cell_side_angstrom": 10.318, "positions_angstrom": {"Al": [[2.786, 2.323, 7.883], [4.996, 4.428, 8.309], [4.448, 0.421, 3.716], [6.242, 1.287, 1.602], [5.042, 4.114, 2.774], [1.365, 0.84, 4.1], [5.379, 8.65, 1.515], [1.172, 4.571, 6.1], [3.708, 3.293, 0.619], [3.803, 2.651, 5.394]], "O": [[4.994, 6.187, 8.825], [7.338, 1.213, 2.932], [6.759, 9.99, 8.233], [8.541, 9.033, 9.619], [8.956, 7.637, 7.086], [9.175, 3.416, 9.509], [2.436, 2.306, 1.155], [0.242, 8.688, 0.989], [2.375, 5.73, 5.634], [0.721, 9.329, 8.675], [8.021, 2.819, 4.885], [10.25, 4.314, 4.95], [2.959, 6.71, 0.133], [4.463, 2.156, 6.96], [0.295, 5.346, 7.377], [3.203, 8.344, 8.482], [5.23, 8.32, 10.09], [7.759, 5.028, 0.64], [10.145, 6.986, 9.351], [7.126, 0.933, 0.186], [4.998, 0.018, 2.08], [4.607, 6.65, 4.747], [9.039, 3.836, 2.667], [5.148, 2.725, 1.608], [4.11, 4.084, 4.304], [1.134, 2.369, 8.552], [2.512, 10.217, 0.044], [3.719, 3.452, 9.171], [6.912, 7.715, 4.488], [4.727, 9.353, 4.743], [2.942, 0.47, 7.847], [4.335, 7.46, 2.198], [0.017, 1.887, 4.046], [6.566, 4.802, 2.967], [2.28, 3.15, 6.315], [3.837, 4.841, 1.637], [7.407, 0.318, 5.562], [1.902, 6.547, 2.586], [8.57, 6.443, 2.72], [0.159, 1.284, 0.387], [8.154, 5.683, 8.468], [3.06, 1.323, 4.372], [4.712, 4.781, 6.64], [1.581, 0.186, 2.456], [6.502, 3.797, 8.926], [0.911, 9.696, 4.944], [9.029, 1.05, 8.545], [7.032, 8.448, 1.95], [9.096, 8.692, 3.78], [5.461, 1.693, 4.556], [5.655, 8.138, 6.737]], "Si": [[5.464, 7.931, 5.146], [7.846, 0.206, 9.293], [7.86, 7.843, 3.167], [9.451, 3.218, 4.135], [7.985, 4.993, 2.254], [7.144, 1.515, 4.488], [1.64, 0.929, 0.999], [7.882, 4.377, 9.477], [9.594, 6.38, 7.948], [10.116, 8.524, 9.815], [2.315, 9.684, 8.831], [4.041, 7.347, 9.456], [3.219, 6.413, 1.726], [3.899, 5.384, 5.409], [10.088, 2.083, 9.311]], "Y": [[6.869, 7.685, 8.468], [0.81, 8.346, 2.973], [9.28, 9.445, 5.837], [5.218, 0.145, 6.825]]}}, "structure_relaxed_by_dft": {"cubic_cell_side_angstrom": 10.318, "positions_angstrom": {"Al": [[2.777, 2.321, 7.88], [4.995, 4.43, 8.316], [4.43, 0.421, 3.712], [6.249, 1.291, 1.6], [5.034, 4.114, 2.798], [1.34, 0.837, 4.094], [5.412, 8.668, 1.493], [1.139, 4.564, 6.091], [3.709, 3.303, 0.624], [3.773, 2.648, 5.398]], "O": [[5.016, 6.197, 8.836], [7.353, 1.235, 2.916], [6.812, 9.979, 8.202], [8.561, 9.038, 9.641], [8.93, 7.597, 7.102], [9.182, 3.419, 9.562], [2.469, 2.291, 1.191], [0.278, 8.678, 0.983], [2.33, 5.735, 5.614], [0.732, 9.341, 8.682], [8.012, 2.828, 4.891], [10.218, 4.345, 4.927], [2.981, 6.738, 0.148], [4.453, 2.17, 6.957], [0.278, 5.302, 7.403], [3.204, 8.339, 8.484], [5.249, 8.34, 10.071], [7.656, 4.967, 0.662], [10.17, 6.988, 9.347], [7.078, 0.915, 0.156], [5.001, 0.026, 2.082], [4.566, 6.666, 4.759], [9.004, 3.819, 2.658], [5.163, 2.738, 1.618], [4.083, 4.088, 4.324], [1.142, 2.358, 8.586], [2.516, 10.24, 0.02], [3.719, 3.457, 9.176], [6.878, 7.719, 4.421], [4.716, 9.356, 4.747], [2.947, 0.469, 7.817], [4.4, 7.462, 2.187], [0.002, 1.89, 4.043], [6.551, 4.802, 3.03], [2.253, 3.146, 6.314], [3.853, 4.849, 1.642], [7.414, 0.329, 5.53], [1.958, 6.561, 2.624], [8.542, 6.429, 2.675], [0.174, 1.298, 0.434], [8.154, 5.674, 8.51], [3.042, 1.318, 4.375], [4.663, 4.809, 6.666], [1.619, 0.155, 2.464], [6.502, 3.77, 8.909], [0.878, 9.693, 4.937], [9.038, 1.075, 8.59], [7.071, 8.49, 1.907], [9.105, 8.641, 3.758], [5.46, 1.678, 4.567], [5.702, 8.15, 6.705]], "Si": [[5.456, 7.931, 5.125], [7.868, 0.2, 9.299], [7.854, 7.831, 3.127], [9.433, 3.231, 4.128], [7.95, 4.972, 2.261], [7.146, 1.532, 4.469], [1.66, 0.918, 1.014], [7.87, 4.354, 9.497], [9.593, 6.356, 7.97], [10.141, 8.527, 9.814], [2.327, 9.687, 8.814], [4.059, 7.361, 9.456], [3.244, 6.43, 1.732], [3.859, 5.399, 5.424], [10.106, 2.09, 9.359]], "Y": [[6.892, 7.681, 8.432], [0.829, 8.333, 2.968], [9.252, 9.397, 5.799], [5.292, 0.191, 6.781]]}}, "run_times": ["a learned potential's quench at 7 K/ps in LAMMPS, 4 melts to a run, 4 runs (397 to 402 atoms): 3,735 to 4,074 s each on 4 vCPUs (AMD EPYC).", "a learned potential's quench of 6 small cells in LAMMPS (80 atoms): 255 s on 4 vCPUs (AMD EPYC).", "r²SCAN relaxation, 6 runs (77 to 80 atoms): 42 to 76 s each on 16 vCPUs (AMD EPYC, Intel Xeon).", "r²SCAN single point, 6 runs (77 to 80 atoms): 9 to 19 s each on 16 vCPUs (AMD EPYC, Intel Xeon).", "HSE06 single point, 6 runs (77 to 80 atoms): 11 to 30 s each on 16 vCPUs (AMD EPYC, Intel Xeon)."]}